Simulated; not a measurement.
{"property": "local vibrational modes of a defect", "host": "β-Si₃N₄", "formula": "Si3N4", "defect": "Hf on a site of Si paired with Mg on a site of Si", "symbol": "Hf_Si–Mg_Si", "charge": "0", "space_group_of_the_host": "P6_3/m", "series": ["Local modes of Mg on a site of Si paired with another defect, in β-Si₃N₄", "Local modes of Hf_Si–Mg_Si in β-Si₃N₄, by charge", "Local modes of Hf_Si–Mg_Si(0) across hosts"], "method": "Every value is calculated by DFT, and not measured, in the plane-wave PAW program VASP 6.6.1, and is in the meta-GGA r²SCAN unless it's under another method's name. The cell has 84 sites, on the lattice of r²SCAN in our DFT code, with one mean-value k-point, a cutoff of 500 eV and the PAW files Hf_sv_GW, Mg, N_GW_new and Si. Each run began with a rough one in PBEsol. The form and spin that it starts from were the lowest at this charge in HSE06, in a search of many sites, shapes and spins in our DFT code, on an earlier build, in which this charge is stable for some Fermi levels. That leaves out states whose carrier spreads into the host's bands. Such a search misses a lower form in about 4% of cases. r²SCAN relaxed that start, and moved the light atom (Mg#1) by ±0.02 Å along three axes. The other force constants began as the perfect supercell's in r²SCAN, with guessed springs for new bonds. Those that a local mode needs were then calculated, by further moves along it, until at least 95% of it lay along calculated moves. That analysis is by our own code. To compare methods, the screened hybrid HSE06 and the GGAs PBEsol and RPBE were each set to relax the defect in that cell, and to move it there along the highest of those modes, up to three (only the highest of a degenerate set), allowing for a small change in their shape. All keep that one lattice. Each method's own would change its values. There is no dispersion term, spin–orbit coupling, temperature or zero-point expansion of the lattice.", "lab_check": "For modes of heavier atoms, r²SCAN passed a check against 45 measured lines in semiconductors, with none in an oxide. It found no mode for one. Its harmonic values of the rest were 2.0% off on average and 9% at worst, and its changes between defects in one host were 8% off, with the right sign in 269 of the 270 that were over 3%. HSE06 was about 2% off, and PBEsol and RPBE 3 to 4% too low. Over both H and heavier atoms, 45 isotope shifts were 4.6% off. Most of the measured lines were read in abstracts, reviews and tables, and no mode in a gap of the host's bands was among them.", "known_error": "In 95 defects in oxides, nitrides and other crystals with wide gaps, a cell of about twice this size changed local modes by 0.5% on average and 2.6% at most, but for one that relaxed otherwise. A 2×2×2 k-mesh changed those of about 120 defects by 0.2% on average and 3% at most. Harder PAW files at 950 eV changed 115 defects' modes by 0.5% on average and 7% at most. Moving every atom changed three defects' by at most 0.2%. A mode near a band's edge can count as local in one cell and not in another, and one can be missed if it's weakly localised, above all in a gap, or if it lies mostly on a displaced neighbour. Under 1,000 cm⁻¹ HSE06's values, which come from its forces, are now and then rough. ", "definitions": "A local mode here lies outside the perfect crystal's phonon bands (over 1% above their top, or in a gap and 2.5% clear of them), and has at least 30% of its kinetic energy on the light atoms and their neighbours. The defect's other atoms may have modes of their own, which are given apart, and only where they were calculated and lie over 2% above the bands. The point group is that of the atoms within about 3 Å of the defect, to 0.05 Å. Modes that it makes degenerate are given as one, at their mean, since the cell's shape and its k-points can split them, and can lower the point group too. Wavenumbers are harmonic unless they're called anharmonic, and are for each element's commonest isotope. Whether a mode shows in infrared absorption or Raman scattering isn't calculated. A light atom's force constants and own wavenumbers are with every other atom held, along its three principal axes, and aren't lines of a spectrum. Its quartiles are those of the wavenumbers among which its kinetic energy along that axis is shared once all atoms move. Inside the host's bands these are rough, since they rest mostly on the perfect crystal's force constants, and are no sharp lines. A small v is a vacancy.", "notes": ["In the search this charge was not stable in r²SCAN, so it may not occur in equilibrium."], "structure_in_r²SCAN": {"shape": "One Hf lies on a 4-fold site of Si, with 5 N at 1.87 to 2.94 Å. One Mg lies on a 4-fold site of Si, with 4 N at 1.90 to 2.10 Å. Those two atoms are 2.96 Å apart. Of the host's other atoms, these have drawn together: N–N from 2.91 to 1.58 Å.", "point_group": "C1", "atoms_Å": {"Mg#1": "0.000 0.000 0.000", "N#2": "0.063 1.034 1.594", "N#3": "-0.066 1.192 -1.503", "N#4": "-1.558 -1.132 -0.042", "N#5": "1.568 -1.219 -0.671", "N#6": "1.611 -1.238 -2.251", "Hf#7": "0.038 0.021 -2.958", "Si#8": "-0.041 0.024 2.886", "Si#9": "-0.204 2.654 1.440", "N#10": "-0.123 1.112 -4.608", "Si#11": "-0.263 2.824 -1.477"}, "largest_force_left_eV/Å": 0.009}, "electrons_in_r²SCAN": {"net_spin_μB": 0, "least_gap_within_one_spin_at_the_k_point_eV": 3.05, "energies_of_other_net_spins_above_it_unrelaxed_eV": {"2 μB": 3.13}}, "top_of_the_host's_phonon_bands_in_r²SCAN": "1121 cm⁻¹, from the force constants of a perfect cell of 168 sites. Those lack the long-range field of the longest longitudinal optical waves, which may lie higher, or in a gap. Without that field a gap among the optical bands can also close, and a mode in it then isn't listed.", "local_modes": [{"r²SCAN_wavenumber_cm⁻¹": 1206, "degeneracy": 1, "lies": "8% above the host's phonon bands", "motion": "It's mostly a motion of other atoms, with under a tenth of its kinetic energy on Mg#1.", "shares_of_its_kinetic_energy": {"N#2": 0.69, "Si#8": 0.09, "Si#9": 0.07, "N#3": 0.03}, "moves_for_a_longest_of_1": {"N#2": "-0.04 0.89 -0.44", "N#3": "-0.02 0.20 0.08", "N#4": "-0.01 0.00 -0.07", "Si#8": "-0.02 -0.16 0.19", "Si#9": "0.04 -0.22 0.05", "Si#11": "0.02 -0.05 -0.03"}, "changes_of_bonds_with_those_moves": {"Mg#1–N#2": 0.13}, "isotopes_in_r²SCAN": [{"change": "¹⁵N in place of ¹⁴N at N#2", "wavenumber_cm⁻¹": 1181, "shift_cm⁻¹": -25.1}], "by_method_cm⁻¹": {"r²SCAN": 1206, "HSE06": 1212, "PBEsol": 1186, "RPBE": 1196}, "methods'_range_as_%_of_their_mean": 2.2}, {"r²SCAN_wavenumber_cm⁻¹": 1171, "degeneracy": 1, "lies": "4% above the host's phonon bands, but so near them that the longest longitudinal optical waves, which the cell lacks, may reach it", "motion": "It's mostly a motion of other atoms, with under a tenth of its kinetic energy on Mg#1.", "shares_of_its_kinetic_energy": {"N#3": 0.51, "N#10": 0.12, "Si#11": 0.08, "N#4": 0.04, "N#2": 0.02}, "moves_for_a_longest_of_1": {"N#2": "0.00 -0.17 0.09", "N#3": "-0.10 0.97 0.24", "N#4": "-0.03 -0.01 0.28", "Si#8": "0.03 0.04 -0.04", "Si#9": "-0.02 0.05 0.03", "N#10": "-0.04 0.48 0.12", "Si#11": "0.03 -0.28 0.02"}, "changes_of_bonds_with_those_moves": {"Mg#1–N#3": 0.46}, "isotopes_in_r²SCAN": [{"change": "¹⁵N in place of ¹⁴N at N#3", "wavenumber_cm⁻¹": 1154, "shift_cm⁻¹": -17.5}], "by_method_cm⁻¹": {"r²SCAN": 1171, "HSE06": 1175, "PBEsol": 1149, "RPBE": 1157}, "methods'_range_as_%_of_their_mean": 2.2}, {"r²SCAN_wavenumber_cm⁻¹": 789, "degeneracy": 1, "lies": "in the gap between the host's phonon bands, from 735 to 854 cm⁻¹", "motion": "It's mostly a motion of other atoms, with under a tenth of its kinetic energy on Mg#1.", "shares_of_its_kinetic_energy": {"N#3": 0.64, "Mg#1": 0.07, "Si#11": 0.06, "Hf#7": 0.04, "N#10": 0.03}, "moves_for_a_longest_of_1": {"Mg#1": "-0.02 -0.11 0.23", "N#2": "0.01 -0.03 -0.08", "N#3": "0.00 0.06 -1.00", "N#4": "0.06 0.02 -0.01", "N#5": "0.07 0.01 0.04", "N#6": "-0.06 -0.01 -0.09", "Hf#7": "0.00 0.04 0.05", "N#10": "-0.02 0.08 -0.18", "Si#11": "0.02 -0.17 0.11"}, "changes_of_bonds_with_those_moves": {"Mg#1–N#2": -0.22, "Mg#1–N#3": 1.07, "Mg#1–N#4": -0.14}, "isotopes_in_r²SCAN": [{"change": "²⁶Mg in place of ²⁴Mg at Mg#1", "wavenumber_cm⁻¹": 787, "shift_cm⁻¹": -2.2}, {"change": "¹⁵N in place of ¹⁴N at N#3", "wavenumber_cm⁻¹": 771, "shift_cm⁻¹": -17.4}], "by_method_cm⁻¹": {"r²SCAN": 789, "HSE06": 789, "PBEsol": 780, "RPBE": 781}, "methods'_range_as_%_of_their_mean": 1.2}, {"r²SCAN_wavenumber_cm⁻¹": 756, "degeneracy": 1, "lies": "in the gap between the host's phonon bands, from 735 to 854 cm⁻¹, but so near them that the longest longitudinal optical waves, which the cell lacks, may reach it", "motion": "It's mostly a motion of other atoms, with under a tenth of its kinetic energy on Mg#1.", "shares_of_its_kinetic_energy": {"N#6": 0.44, "N#5": 0.32}, "moves_for_a_longest_of_1": {"N#3": "0.01 0.00 -0.07", "N#5": "-0.17 0.10 -0.83", "N#6": "0.22 -0.35 0.91", "Si#9": "-0.05 -0.01 0.00"}, "changes_of_bonds_with_those_moves": {"Mg#1–N#5": 0.11}}], "light_atoms_in_r²SCAN": [{"atom": "Mg#1", "neighbours_Å": {"N#2": 1.901, "N#3": 1.92, "N#4": 1.926, "N#5": 2.097}, "principal_axes": [{"axis": "0.03 0.27 0.96", "force_constant_eV/Å²": 24.3, "own_wavenumber_cm⁻¹": 525, "quartiles_cm⁻¹": [310, 480, 630]}, {"axis": "0.49 0.84 -0.25", "force_constant_eV/Å²": 18.7, "own_wavenumber_cm⁻¹": 460, "quartiles_cm⁻¹": [240, 380, 530]}, {"axis": "0.87 -0.47 0.11", "force_constant_eV/Å²": 10.6, "own_wavenumber_cm⁻¹": 347, "quartiles_cm⁻¹": [200, 260, 380]}]}], "bonds_by_method_Å": {"mean from Mg#1 to N#2, N#3 and N#4": {"r²SCAN": 1.916, "HSE06": 1.919, "PBEsol": 1.918, "RPBE": 1.916}}, "host_crystal": {"primitive_cell_Å": ["0.0000 0.0000 -2.9061", "3.8027 -6.5865 0.0000", "-7.6055 0.0000 0.0000"], "supercell_matrices": {"84 sites": [[2, 1, 0], [2, -1, -1], [-2, 0, -1]]}}, "run_times": ["r²SCAN relaxation, force constants and local modes, in VASP, in the small cell (84 atoms): 5,452 s on 16 vCPUs (AMD EPYC).", "HSE06 relaxation and displacements, in VASP, in the small cell (84 atoms): 1,672 s on 16 vCPUs (AMD EPYC).", "PBEsol relaxation and displacements, in VASP, in the small cell (84 atoms): 384 s on 16 vCPUs (AMD EPYC).", "RPBE relaxation and displacements, in VASP, in the small cell (84 atoms): 825 s on 16 vCPUs (AMD EPYC).", "r²SCAN single point at another spin, in VASP, in the small cell (84 atoms): 146 s on 16 vCPUs (Intel Xeon)."]}